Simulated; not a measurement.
{"material": "C2/m TiO(001) on F-43m BeSe(110)", "family": "metals on semiconductors and insulators", "design": {"substrate": "BeSe", "film": "TiO", "fit": 1}, "method": "One abrupt interface between two stoichiometric slabs in vacuum, at 0 K, with the film strained to the substrate. Indices are on the axes of each space group's standard setting. Each crystal was relaxed beforehand in r²SCAN+rVV10 in VASP. The learned potential PET-MAD ranked its faces and endings, and with D3 chose the arrangement, and but for magnetic metals and some other magnets set the film's thinning and inner displacements and each slab's far face, which DFT holds as they are. r²SCAN+rVV10 in our DFT code (PAW, 480 eV, dipole correction) relaxed up to 6 Å on each side of the interface, and the same atoms of each slab alone, for up to three pairs of endings. The values are those of the pair with the highest work of separation less the cost of its two cuts, which is the potential's less what the bare slabs gain in DFT. Band edges are those of the unstrained bulk crystals in HSE06, plus any spin–orbit shift from r²SCAN in VASP, lined up by the atoms' potentials in each slab's middle, and followed to the interface along any field there.", "check_against_measurements": {"summary": "The barriers were compared with published measurements on 249 pairs, whatever face was measured and with a pair's two barriers related by its measured gap, and were 0.45 eV off for electrons and 0.53 for holes (root mean square), with the largest misses on wide gaps. Their differences between two substrates under one metal beat predicting none, though for electrons only narrowly without the gaps of over 5 eV, but those between two metals on one substrate didn't: they were 0.44 eV off against 0.38, though 70% of those measured at 0.2 eV or more had the right sign. The works were compared with those of 62 pairs, mostly from liquid drops on ceramics or glass and then raised by 28% (the median by which the solid metals' calculated surface energies exceed their liquids' measured surface tensions), and were 0.76 J/m² too high on average, most of all on nitrides, SiC and diamond, and their differences were worse than predicting none (1.04 against 0.54 J/m²). The dipole is unchecked. Where two metals' barriers were calculated to differ by 0.65 eV or more, the measured difference was typically a third of that, so a ranking of metals is the calculation's, and may not hold in real contacts. The 25 electron barriers that were calculated at 0.6 eV or less, with 1.5 eV or more for holes, were 0.5 eV too low on average. About a fifth of the library was added after this comparison: most of its magnets, ordered alloys and semimetals, every crystal of over 24 atoms, and those with Pr, Nd or a noble gas. Eleven electron barriers with those metals, seven of them Cr's, were then 0.77 eV off, or 0.43 without Cr on BN, which was 2.2 eV too low. Three more were stopped unfinished.", "properties": {"electron barrier": {"bar": "missed, with an error in a change of substrate of 0.63 eV, against a bar of 0.40 and 1.31 for predicting no change", "least_change_taken_as_resolved": "0.65 eV"}, "hole barrier": {"bar": "missed, with an error in a change of substrate of 0.80 eV, against a bar of 0.40 and 1.71 for predicting no change", "least_change_taken_as_resolved": "0.8 eV"}}, "failed": {"a barrier's change between two metals on one substrate": "an error of 0.44 eV, against a bar of 0.40 and 0.38 for predicting no change", "work of separation": "an error in a change of 1.04 J/m², against a bar of 0.45 and 0.54 for predicting no change"}}, "known_limit": "Against measurements of liquid metals on crystals with a gap, this method's works of separation did worse than predicting no change. They are those of ideal, clean faces, and can be many times the measured ones, above all on diamond, SiC and nitrides. Our DFT code often warns that a k-mesh, which is shifted off Γ, lacks the crystal's symmetry. For 107 bulk crystals with that warning, the HSE06 gaps were within 0.1 eV of VASP's. Its effect on the slabs is untested.", "warnings": ["Nothing tests how far the two crystals would react in time, or whether this interface could be grown. Other faces, endings or oxygen contents can give very different values."], "substrate": {"formula": "BeSe", "space_group": "F-43m", "lattice_lengths_A": [5.156, 5.156, 5.156], "face": "(110)", "cells_in_the_ending": 1, "outer_planes_before_relaxing": "BeSe, BeSe at 1.8 Å", "on_the_relaxed_bare_face": "each element's outermost atom lies at a depth of 0.0 Å for Se and 0.5 Å for Be", "hse06_gap_eV": 3.34, "r2scan_rvv10_gap_without_spin_orbit_coupling_eV": 3.06, "spin_orbit_coupling_included": true, "bare_ionisation_energy_eV": 6.39, "bare_electron_affinity_eV": 3.05}, "film": {"formula": "TiO", "space_group": "C2/m", "lattice_lengths_A": [9.291, 4.128, 5.825], "face": "(001)", "cells_in_the_ending": 1, "outer_planes_before_relaxing": "TiO, TiO at 0.9 Å, Ti at 1.8 Å, TiO at 2.7 Å", "on_the_relaxed_bare_face": "each element's outermost atom lies at a depth of 0.0 Å for O and 0.2 Å for Ti", "note": "The lattice lengths are the unstrained crystal's, and the bare levels the strained film's.", "bare_work_function_eV": 2.91}, "fit": "3 cells of TiO(001) on 3 of BeSe(110), with [1-10] along [001], in 56.4 Å² and 150 atoms; the film is strained by +1.4% and −3.4% in the plane and +0.6% along its normal", "values": {"electron_barrier_eV": 0.94, "hole_barrier_eV": 2.39, "work_of_separation_J_per_m2": 1.19, "shortest_distance_across_A": 1.59, "interface_dipole_eV": -1.09}, "standard_errors": {}, "definitions": {"electron_barrier_eV": "The substrate's conduction edge less the Fermi level.", "hole_barrier_eV": "The Fermi level less the substrate's valence edge.", "work_of_separation_J_per_m2": "The energy to part the interface into two relaxed slabs, with the film still strained.", "shortest_distance_across_A": "The shortest distance between an atom of the substrate and one of the film.", "interface_dipole_eV": "How far joining raises the film's levels against the substrate's, from where a common vacuum level puts them."}, "search": ["the learned potential PET-MAD, with D3's dispersion, relaxed 32 placings of 2 pairs of endings, and has a work of separation of 1.29 J/m² for this one", "BeSe ends, before relaxing and in one cell of its face, in BeSe, BeSe at 1.8 Å", "TiO ends, before relaxing and in one cell of its face, in TiO, TiO at 0.9 Å, Ti at 1.8 Å, TiO at 2.7 Å"], "other_endings": ["in the same DFT with TiO ending in O, TiO at 1.0 Å, TiO at 1.9 Å, Ti at 2.8 Å, which ranks 0.27 J/m² behind: electron barrier 2.14 eV, hole barrier 1.20 eV, dipole −1.17 eV and work of separation 0.95 J/m², with a bare work function of 4.03 eV for TiO and O–Be nearest across (its joined cell's furthest atom, of Be, moved 0.64 Å)"], "bonding": "shortest distance across 1.59 Å (O–Be, the film's atom first); contacts within 1.17 times their covalent radii and 0.7 Å of both atoms' shortest: O–Be 1.8 per nm² at 1.59 Å, Ti–Se 7.1 per nm² at 2.46–2.96 Å, Ti–Be 3.5 per nm² at 2.83–2.84 Å", "structure": {"cell_A": [[0.0, 5.156, 0.0], [-10.936, 0.0, 0.0], [0.0, 0.0, 48.0]], "symbols": "Be Se Be Se Be Se Be Se Be Se Be Se Be Se Be Se Be Se Be Se Be Se Be Se Be Se Be Se Be Se Be Se Be Se Be Se Be Se Be Se Be Se Be Se Be Se Be Se Be Se Be Se Be Se Be Se Be Se Be Se O O Ti Ti O Ti O Ti Ti O O O Ti Ti O Ti O Ti Ti O O O Ti Ti O Ti O Ti Ti O O O Ti Ti O Ti O Ti Ti O O O Ti Ti O Ti O Ti Ti O O O Ti Ti O Ti O Ti Ti O O O Ti Ti O Ti O Ti Ti O O O Ti Ti O Ti O Ti Ti O O O Ti Ti O Ti O Ti Ti O", "substrate_atoms": 60, "positions_from_the_learned_potential_A": [[-5.47, 2.21, 7.46], [-7.29, 1.21, 6.91], [-7.29, 0.01, 8.79], [-5.47, 3.87, 8.85], [-5.47, 2.57, 10.68], [-7.29, 1.28, 10.66], [-7.29, 0.0, 12.48], [-5.47, 3.87, 12.48], [-5.47, 2.58, 14.31], [-7.29, 1.29, 14.31], [-7.29, 0.0, 16.13], [-5.47, 3.87, 16.13], [-5.47, 2.58, 17.95], [-7.29, 1.29, 17.95], [-7.29, 5.15, 19.74], [-5.45, 3.87, 19.75], [-5.47, 2.5, 21.46], [-7.3, 1.29, 21.57], [-7.37, 0.05, 23.41], [-5.5, 3.77, 23.22], [-1.82, 2.21, 7.46], [-3.64, 1.21, 6.91], [-3.64, 0.01, 8.79], [-1.82, 3.87, 8.85], [-1.82, 2.57, 10.68], [-3.64, 1.28, 10.66], [-3.65, 0.0, 12.48], [-1.82, 3.87, 12.48], [-1.82, 2.58, 14.31], [-3.65, 1.29, 14.31], [-3.65, 0.0, 16.13], [-1.82, 3.87, 16.13], [-1.82, 2.58, 17.95], [-3.65, 1.29, 17.95], [-3.64, 0.03, 19.8], [-1.84, 3.88, 19.81], [-1.86, 2.61, 21.61], [-3.63, 1.27, 21.73], [-3.74, 5.02, 23.59], [-1.74, 3.92, 23.6], [-9.11, 2.21, 7.46], [-10.93, 1.21, 6.91], [-10.93, 0.01, 8.79], [-9.11, 3.87, 8.85], [-9.11, 2.57, 10.68], [-10.94, 1.28, 10.66], [-10.94, 0.0, 12.48], [-9.11, 3.87, 12.48], [-9.11, 2.58, 14.31], [-10.94, 1.29, 14.31], [-10.94, 0.0, 16.13], [-9.11, 3.87, 16.13], [-9.11, 2.58, 17.95], [-10.94, 1.29, 17.95], [-0.02, 0.0, 19.72], [-9.12, 3.89, 19.73], [-9.08, 2.59, 21.47], [-0.02, 1.37, 21.53], [-10.93, 4.94, 22.92], [-9.14, 3.88, 23.26], [-3.28, 4.0, 41.09], [-4.36, 1.46, 40.23], [-2.62, 2.47, 40.34], [-3.6, 4.87, 39.52], [-1.86, 0.75, 39.33], [-4.77, 2.43, 38.44], [-4.05, 0.72, 37.56], [-2.29, 1.73, 37.49], [-3.3, 4.15, 36.62], [-5.17, 3.39, 36.59], [-2.6, 2.48, 35.68], [-3.67, 4.99, 34.74], [-1.9, 0.84, 34.69], [-2.92, 3.2, 33.85], [-4.82, 2.56, 33.74], [-4.08, 0.81, 32.88], [-3.35, 4.23, 32.02], [-1.61, 0.15, 31.91], [-2.62, 2.51, 31.08], [-4.5, 1.79, 31.02], [-1.92, 0.87, 30.07], [-2.99, 3.4, 29.14], [-4.84, 2.65, 29.17], [-2.25, 1.64, 28.21], [-4.11, 0.89, 28.29], [-3.4, 4.36, 27.2], [-2.69, 2.63, 26.36], [-4.48, 1.73, 26.45], [-1.9, 0.99, 25.5], [-3.84, 0.27, 25.15], [-6.93, 2.28, 41.09], [-8.0, 4.89, 40.23], [-6.26, 0.76, 40.34], [-7.24, 3.15, 39.52], [-5.5, 4.18, 39.33], [-8.41, 0.71, 38.44], [-7.69, 4.16, 37.56], [-5.93, 0.01, 37.49], [-6.95, 2.44, 36.62], [-8.82, 1.68, 36.59], [-6.25, 0.76, 35.68], [-7.31, 3.28, 34.74], [-5.55, 4.27, 34.69], [-6.56, 1.48, 33.85], [-8.47, 0.84, 33.74], [-7.73, 4.25, 32.88], [-6.99, 2.51, 32.02], [-5.25, 3.59, 31.91], [-6.26, 0.79, 31.08], [-8.14, 0.07, 31.02], [-5.55, 4.31, 30.1], [-6.65, 1.69, 29.22], [-8.53, 0.9, 29.15], [-5.88, 5.09, 28.29], [-7.77, 4.32, 28.29], [-7.02, 2.62, 27.4], [-6.33, 0.97, 26.49], [-8.13, 0.03, 26.37], [-5.75, 4.49, 25.53], [-7.39, 3.4, 25.63], [-10.57, 0.56, 41.09], [-0.71, 3.17, 40.23], [-9.91, 4.19, 40.34], [-10.89, 1.43, 39.52], [-9.15, 2.46, 39.33], [-1.12, 4.15, 38.44], [-0.4, 2.44, 37.56], [-9.58, 3.44, 37.49], [-10.59, 0.72, 36.62], [-1.53, 5.11, 36.59], [-9.89, 4.2, 35.68], [-0.02, 1.56, 34.74], [-9.19, 2.55, 34.69], [-10.21, 4.91, 33.85], [-1.18, 4.27, 33.74], [-0.44, 2.53, 32.88], [-10.64, 0.79, 32.02], [-8.9, 1.87, 31.91], [-9.91, 4.23, 31.08], [-0.85, 3.51, 31.02], [-9.24, 2.58, 30.09], [-10.31, 5.12, 29.16], [-1.23, 4.33, 29.12], [-9.55, 3.35, 28.27], [-0.47, 2.58, 28.2], [-10.69, 0.83, 27.25], [-9.94, 4.27, 26.38], [-0.86, 3.45, 26.31], [-9.18, 2.56, 25.53], [-0.07, 1.72, 25.39]], "relaxed_positions_A": [[-5.47, 2.21, 7.46], [-7.29, 1.21, 6.91], [-7.29, 0.01, 8.79], [-5.47, 3.87, 8.85], [-5.47, 2.57, 10.68], [-7.29, 1.28, 10.66], [-7.29, 0.0, 12.48], [-5.47, 3.87, 12.48], [-5.47, 2.58, 14.31], [-7.29, 1.29, 14.31], [-7.29, 0.0, 16.13], [-5.47, 3.87, 16.13], [-5.47, 2.58, 17.95], [-7.29, 1.29, 17.95], [-7.3, 5.15, 19.78], [-5.46, 3.87, 19.75], [-5.49, 2.51, 21.52], [-7.32, 1.27, 21.59], [-7.45, 0.15, 23.57], [-5.53, 3.82, 23.23], [-1.82, 2.21, 7.46], [-3.64, 1.21, 6.91], [-3.64, 0.01, 8.79], [-1.82, 3.87, 8.85], [-1.82, 2.57, 10.68], [-3.64, 1.28, 10.66], [-3.65, 0.0, 12.48], [-1.82, 3.87, 12.48], [-1.82, 2.58, 14.31], [-3.65, 1.29, 14.31], [-3.65, 0.0, 16.13], [-1.82, 3.87, 16.13], [-1.82, 2.58, 17.95], [-3.65, 1.29, 17.95], [-3.65, 0.02, 19.82], [-1.84, 3.87, 19.8], [-1.86, 2.59, 21.62], [-3.64, 1.28, 21.7], [-3.76, 5.06, 23.58], [-1.78, 3.9, 23.63], [-9.11, 2.21, 7.46], [-10.93, 1.21, 6.91], [-10.93, 0.01, 8.79], [-9.11, 3.87, 8.85], [-9.11, 2.57, 10.68], [-10.94, 1.28, 10.66], [-10.94, 0.0, 12.48], [-9.11, 3.87, 12.48], [-9.11, 2.58, 14.31], [-10.94, 1.29, 14.31], [-10.94, 0.0, 16.13], [-9.11, 3.87, 16.13], [-9.11, 2.58, 17.95], [-10.94, 1.29, 17.95], [-0.02, -0.0, 19.74], [-9.13, 3.88, 19.73], [-9.08, 2.58, 21.52], [-0.03, 1.34, 21.55], [-10.94, 4.92, 22.99], [-9.15, 3.87, 23.29], [-3.24, 3.97, 41.14], [-4.32, 1.42, 40.29], [-2.58, 2.44, 40.4], [-3.56, 4.83, 39.58], [-1.82, 0.71, 39.39], [-4.73, 2.4, 38.5], [-4.01, 0.69, 37.62], [-2.25, 1.69, 37.55], [-3.26, 4.12, 36.68], [-5.13, 3.36, 36.65], [-2.56, 2.44, 35.74], [-3.63, 4.96, 34.8], [-1.86, 0.8, 34.74], [-2.88, 3.16, 33.91], [-4.78, 2.52, 33.8], [-4.04, 0.78, 32.94], [-3.31, 4.19, 32.08], [-1.57, 0.11, 31.97], [-2.58, 2.48, 31.14], [-4.46, 1.75, 31.08], [-1.88, 0.84, 30.12], [-2.94, 3.33, 29.13], [-4.81, 2.62, 29.2], [-2.16, 1.52, 28.25], [-4.11, 0.95, 28.27], [-3.37, 4.41, 27.27], [-2.67, 2.66, 26.47], [-4.5, 1.82, 26.39], [-1.9, 1.01, 25.54], [-3.87, 0.39, 25.09], [-6.89, 2.25, 41.14], [-7.97, 4.86, 40.29], [-6.22, 0.72, 40.4], [-7.21, 3.11, 39.58], [-5.46, 4.15, 39.39], [-8.38, 0.68, 38.5], [-7.65, 4.12, 37.62], [-5.89, -0.03, 37.55], [-6.91, 2.4, 36.68], [-8.78, 1.64, 36.65], [-6.21, 0.73, 35.74], [-7.28, 3.24, 34.8], [-5.51, 4.24, 34.74], [-6.52, 1.44, 33.91], [-8.43, 0.8, 33.8], [-7.69, 4.22, 32.94], [-6.95, 2.47, 32.08], [-5.21, 3.55, 31.97], [-6.22, 0.76, 31.14], [-8.1, 0.04, 31.08], [-5.5, 4.28, 30.16], [-6.59, 1.6, 29.24], [-8.5, 0.9, 29.17], [-5.82, 4.98, 28.34], [-7.76, 4.35, 28.28], [-7.0, 2.61, 27.46], [-6.29, 0.92, 26.62], [-8.1, 0.07, 26.33], [-5.69, 4.42, 25.61], [-7.38, 3.4, 25.66], [-10.53, 0.53, 41.14], [-0.67, 3.14, 40.29], [-9.87, 4.16, 40.4], [-10.85, 1.39, 39.58], [-9.11, 2.43, 39.39], [-1.08, 4.12, 38.5], [-0.36, 2.4, 37.62], [-9.54, 3.41, 37.55], [-10.56, 0.68, 36.68], [-1.49, 5.08, 36.65], [-9.85, 4.16, 35.74], [0.02, 1.52, 34.8], [-9.15, 2.52, 34.74], [-10.17, 4.88, 33.91], [-1.14, 4.24, 33.8], [-0.4, 2.5, 32.94], [-10.6, 0.75, 32.08], [-8.86, 1.83, 31.97], [-9.87, 4.19, 31.14], [-0.81, 3.47, 31.08], [-9.2, 2.54, 30.15], [-10.25, 5.04, 29.18], [-1.2, 4.34, 29.14], [-9.48, 3.25, 28.31], [-0.46, 2.62, 28.17], [-10.66, 0.84, 27.3], [-9.91, 4.26, 26.46], [-0.87, 3.55, 26.3], [-9.14, 2.54, 25.56], [-0.06, 1.76, 25.47]], "largest_force_eV_per_A": 0.036}, "run_times": ["structure search with the learned potential PET-MAD and D3 (150 atoms): 269 s on 16 vCPUs (AMD EPYC).", "r²SCAN+rVV10 potentials and edges of a bulk crystal in our DFT code (2 atoms): 5 s on 16 vCPUs (Intel Xeon).", "HSE06 band edges of a bulk crystal in our DFT code (2 atoms): 9 s on 16 vCPUs (AMD EPYC).", "r²SCAN+rVV10 relaxation of a slab in our DFT code, 5 runs (60 to 150 atoms): 51 to 765 s each on 16 vCPUs (AMD EPYC).", "r²SCAN+rVV10 single point of a slab in our DFT code, 5 runs (60 to 150 atoms): 87 to 342 s each on 16 vCPUs (AMD EPYC, Intel Xeon)."]}